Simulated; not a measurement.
{"series": "Pairs of an interstitial O with a defect on a site of Y in bixbyite Y2O3, at the charge +2", "what_changes": "the partner", "about": "These values are gathered from the members' own records, and the series may have further members that aren't given here. A pair of members is compared in the methods that have both. The methods disagree on it if two put it in opposite orders, each by more than any stated margin, and it's otherwise too close to tell if one is within that margin. Signs are counted likewise. A percentage is null where the mean size is within the margin. Agreement between methods doesn't show that they're right.", "quantities": [{"quantity": "the relaxation volume with the Fermi level tied to the conduction band's edge, in Å³", "methods_and_checks": ["Plane-wave PAW DFT, from supercells' stresses, with each method on its own lattice. Against measurements, and as a share of their mean size, HSE06 missed the volumes of 12 dopants in Si, Ge, GaAs and diamond by 20% on average, the pressure shifts of 16 levels in Si, Ge, GaAs and InP by 19%, and the traceless dipoles of 6 defects in Si and diamond by 26%, with every clear sign right. Most of those levels' shifts are largely the band's own. No other host was checked, and so no oxide or nitride."], "members": [{"member": "Al on a site of Y", "HSE06": 6.1, "DD-r²SCAN": 5.2, "r²SCAN": 5.0}, {"member": "Ge on a site of Y", "HSE06": 6.7, "DD-r²SCAN": 5.8, "r²SCAN": 5.5}], "agreement": {"margin": 0.7, "all methods": {"on_each_member's_sign": {"agree": 2, "disagree": 0}, "on_each_pair's_order": {"agree": 0, "disagree": 0, "too_close_to_tell": 1}}, "DD-r²SCAN against HSE06": {"on_each_member's_sign": {"agree": 2, "disagree": 0}, "on_each_pair's_order": {"agree": 0, "disagree": 0, "too_close_to_tell": 1}, "mean_difference": -0.9, "mean_absolute_difference_as_percent_of_the_mean_size": 14.1, "mean_absolute_difference_in_changes_between_members_as_percent_of_their_mean_size": null}, "r²SCAN against HSE06": {"on_each_member's_sign": {"agree": 2, "disagree": 0}, "on_each_pair's_order": {"agree": 0, "disagree": 0, "too_close_to_tell": 1}, "mean_difference": -1.15, "mean_absolute_difference_as_percent_of_the_mean_size": 18.0, "mean_absolute_difference_in_changes_between_members_as_percent_of_their_mean_size": null}}}]}